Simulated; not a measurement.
{"material": "Fm-3m SrCl₂(111) on F-43m SiC(110)", "family": "junctions of semiconductors and insulators", "design": {"substrate": "SiC", "film": "SrCl2", "fit": 1}, "method": "One abrupt interface between two stoichiometric slabs in vacuum, at 0 K, with the film strained to the substrate. Indices are on the axes of each space group's standard setting. Each crystal was relaxed beforehand in r²SCAN+rVV10 in VASP. The learned potential PET-MAD ranked its faces and endings, and with D3 chose the arrangement, and but for magnetic metals and some other magnets set the film's thinning and inner displacements and each slab's far face, which DFT holds as they are. r²SCAN+rVV10 in our DFT code (PAW, 480 eV, dipole correction) relaxed up to 6 Å on each side of the interface, and the same atoms of each slab alone, for up to three pairs of endings. The values are those of the pair with the highest work of separation less the cost of its two cuts, which is the potential's less what the bare slabs gain in DFT. Band edges are those of the unstrained bulk crystals in HSE06, plus any spin–orbit shift from r²SCAN in VASP, lined up by the atoms' potentials in each slab's middle, and followed to the interface along any field there.", "check_against_measurements": {"summary": "The valence offsets were compared with published measurements on 103 pairs, whatever face was measured, and the conduction offsets on 40, many of them derived from measured gaps. They were 0.91 and 0.93 eV off (root mean square). Half of the valence offsets were within 0.38 eV, but 19 missed by over 1 eV, and the worst by 3.9 eV. Sorted afterwards, those with a face that is said to be made neutral by a partly filled plane, or with a warning of a field, did no better than predicting no change, and those with a gap of over 6 eV were about 1.2 eV off. The work and the dipole are unchecked. About a fifth of the library was added after this comparison: most of its magnets, ordered alloys and semimetals, every crystal of over 24 atoms, and those with Pr, Nd or a noble gas.", "properties": {"valence offset": {"bar": "missed, with a mean error in a change of 0.92 eV, against a bar of 0.35 and 1.76 for predicting no change", "least_change_taken_as_resolved": "0.95 eV"}, "conduction offset": {"bar": "missed, with a mean error in a change of 0.70 eV, against a bar of 0.35 and 1.42 for predicting no change", "least_change_taken_as_resolved": "0.95 eV"}}}, "known_limit": "Our DFT code often warns that a k-mesh, which is shifted off Γ, lacks the crystal's symmetry. For 107 bulk crystals with that warning, the HSE06 gaps were within 0.1 eV of VASP's. Its effect on the slabs is untested.", "warnings": ["Nothing tests how far the two crystals would react in time, or whether this interface could be grown. Other faces, endings or oxygen contents can give very different values."], "caution": "Some of these results are doubtful; see the notes after them.", "substrate": {"formula": "SiC", "space_group": "F-43m", "lattice_lengths_A": [4.35, 4.35, 4.35], "face": "(110)", "cells_in_the_ending": 1, "outer_planes_before_relaxing": "SiC, SiC at 1.5 Å", "on_the_relaxed_bare_face": "each element's outermost atom lies at a depth of 0.0 Å for C and 0.2 Å for Si", "hse06_gap_eV": 2.22, "r2scan_rvv10_gap_without_spin_orbit_coupling_eV": 1.68, "spin_orbit_coupling_included": false, "bare_ionisation_energy_eV": 6.72, "bare_electron_affinity_eV": 4.49}, "film": {"formula": "SrCl2", "space_group": "Fm-3m", "lattice_lengths_A": [6.962, 6.962, 6.962], "face": "(111)", "cells_in_the_ending": 1, "outer_planes_before_relaxing": "Cl, Sr at 1.0 Å, Cl at 2.0 Å", "on_the_relaxed_bare_face": "each element's outermost atom lies at a depth of 0.0 Å for Cl and 1.1 Å for Sr", "note": "The lattice lengths are the unstrained crystal's, and the bare levels the strained film's.", "hse06_gap_eV": 6.65, "r2scan_rvv10_gap_without_spin_orbit_coupling_eV": 5.85, "spin_orbit_coupling_included": true, "bare_ionisation_energy_eV": 8.04, "bare_electron_affinity_eV": 1.39}, "fit": "5 cells of SrCl₂(111) on 8 of SiC(110), with [1-21] along [001], in 107.1 Å² and 267 atoms; the film is strained by +2.0% and +0.0% in the plane and −1.0% along its normal", "values": {"valence_offset_eV": -2.17, "conduction_offset_eV": 2.25, "work_of_separation_J_per_m2": 0.91, "shortest_distance_across_A": 2.25, "interface_dipole_eV": -0.85, "alignment": "straddling (type I), with the lower conduction edge in SiC and the higher valence edge in SiC"}, "standard_errors": {}, "definitions": {"valence_offset_eV": "The film's valence edge less the substrate's.", "conduction_offset_eV": "The film's conduction edge less the substrate's.", "work_of_separation_J_per_m2": "The energy to part the interface into two relaxed slabs, with the film still strained.", "shortest_distance_across_A": "The shortest distance between an atom of the substrate and one of the film.", "interface_dipole_eV": "How far joining raises the film's levels against the substrate's, from where a common vacuum level puts them."}, "search": ["the learned potential PET-MAD, with D3's dispersion, relaxed 32 placings, and has a work of separation of 0.93 J/m² for this one", "SiC ends, before relaxing and in one cell of its face, in SiC, SiC at 1.5 Å", "SrCl₂ ends, before relaxing and in one cell of its face, in Cl, Sr at 1.0 Å, Cl at 2.0 Å"], "other_endings": [], "bonding": "shortest distance across 2.25 Å (Cl–Si, the film's atom first); contacts within 1.17 times their covalent radii and 0.7 Å of both atoms' shortest: Cl–Si 4.7 per nm² at 2.25–2.29 Å, Sr–C 5.6 per nm² at 2.87–3.03 Å", "structure": {"cell_A": [[0.0, 8.701, 0.0], [-12.305, -4.35, 0.0], [0.0, 0.0, 50.4]], "symbols": "Si C Si C Si C Si C Si C Si C Si C Si C Si C Si C Si C Si C Si C Si C Si C Si C Si C Si C Si C Si C Si C Si C Si C Si C Si C Si C Si C Si C Si C Si C Si C Si C Si C Si C Si C Si C Si C Si C Si C Si C Si C Si C Si C Si C Si C Si C Si C Si C Si C Si C Si C Si C Si C Si C Si C Si C Si C Si C Si C Si C Si C Si C Si C Si C Si C Si C Si C Si C Si C Si C Si C Si C Si C Si C Si C Si C Si C Si C Si C Si C Si C Si C Si C Si C Si C Si C Si C Si C Si C Si C Si C Si C Si C Si C Si C Si C Cl Sr Cl Cl Sr Cl Cl Sr Cl Cl Sr Cl Cl Sr Cl Cl Sr Cl Cl Sr Cl Cl Sr Cl Cl Sr Cl Cl Sr Cl Cl Sr Cl Cl Sr Cl Cl Sr Cl Cl Sr Cl Cl Sr Cl Cl Sr Cl Cl Sr Cl Cl Sr Cl Cl Sr Cl Cl Sr Cl Cl Sr Cl Cl Sr Cl Cl Sr Cl Cl Sr Cl Cl Sr Cl", "substrate_atoms": 192, "positions_from_the_learned_potential_A": [[-7.69, 1.95, 7.14], [-9.23, 1.13, 6.9], [-9.23, 0.0, 8.37], [-7.69, 3.29, 8.41], [-7.69, 2.17, 9.98], [-9.23, 1.08, 9.95], [-9.23, 0.0, 11.49], [-7.69, 3.27, 11.5], [-7.69, 2.18, 13.03], [-9.23, 1.09, 13.03], [-9.23, 0.0, 14.57], [-7.69, 3.26, 14.57], [-7.69, 2.18, 16.11], [-9.23, 1.09, 16.11], [-9.23, 0.0, 17.65], [-7.69, 3.26, 17.65], [-7.69, 2.18, 19.18], [-9.23, 1.09, 19.18], [-9.23, -0.02, 20.69], [-7.69, 3.26, 20.72], [-7.71, 2.18, 22.28], [-9.23, 1.08, 22.27], [-9.23, -0.29, 23.52], [-7.74, 3.29, 23.78], [-7.69, -2.4, 7.14], [-9.23, -3.22, 6.9], [-9.23, 4.35, 8.37], [-7.69, -1.06, 8.41], [-7.69, -2.18, 9.98], [-9.23, 5.43, 9.95], [-9.23, 4.35, 11.49], [-7.69, -1.08, 11.5], [-7.69, -2.18, 13.03], [-9.23, 5.44, 13.03], [-9.23, 4.35, 14.57], [-7.69, -1.09, 14.57], [-7.69, -2.18, 16.11], [-9.23, 5.44, 16.11], [-9.23, 4.35, 17.65], [-7.69, -1.09, 17.65], [-7.69, -2.18, 19.18], [-9.23, -3.26, 19.17], [-9.23, 4.35, 20.7], [-7.69, -1.09, 20.72], [-7.67, -2.18, 22.28], [-9.23, -3.22, 22.23], [-9.23, 4.28, 23.61], [-7.66, -1.09, 23.79], [-4.62, 1.95, 7.14], [-6.15, 1.13, 6.9], [-6.15, 0.0, 8.37], [-4.62, 3.29, 8.41], [-4.62, 2.17, 9.98], [-6.15, 1.08, 9.95], [-6.15, 0.0, 11.49], [-4.62, 3.27, 11.5], [-4.61, 2.18, 13.03], [-6.15, 1.09, 13.03], [-6.15, -0.0, 14.57], [-4.61, 3.26, 14.57], [-4.61, 2.18, 16.11], [-6.15, 1.09, 16.11], [-6.15, -0.0, 17.65], [-4.61, 3.26, 17.65], [-4.61, 2.17, 19.18], [-6.15, 1.09, 19.18], [-6.15, 0.0, 20.71], [-4.61, 3.25, 20.72], [-4.61, 2.15, 22.28], [-6.17, 1.12, 22.25], [-6.16, -0.1, 23.64], [-4.62, 3.22, 23.79], [-4.62, 6.3, 7.14], [-6.15, 5.48, 6.9], [-6.15, 4.35, 8.37], [-4.62, -1.06, 8.41], [-4.62, 6.52, 9.98], [-6.15, 5.43, 9.95], [-6.15, 4.35, 11.49], [-4.62, -1.08, 11.5], [-4.61, 6.53, 13.03], [-6.15, 5.44, 13.03], [-6.15, 4.35, 14.57], [-4.61, -1.09, 14.57], [-4.61, 6.53, 16.11], [-6.15, 5.44, 16.11], [-6.15, 4.35, 17.65], [-4.61, -1.09, 17.65], [-4.61, 6.53, 19.19], [-6.15, 5.44, 19.18], [-6.14, 4.34, 20.7], [-4.61, -1.08, 20.73], [-4.61, 6.56, 22.32], [-6.14, 5.45, 22.27], [-6.16, 4.07, 23.5], [-4.63, -1.0, 23.78], [-1.54, 1.95, 7.14], [-3.08, 1.13, 6.9], [-3.08, 0.0, 8.37], [-1.54, 3.29, 8.41], [-1.54, 2.17, 9.98], [-3.08, 1.08, 9.95], [-3.08, 0.0, 11.49], [-1.54, 3.27, 11.5], [-1.54, 2.18, 13.03], [-3.08, 1.09, 13.03], [-3.08, -0.0, 14.57], [-1.54, 3.26, 14.57], [-1.54, 2.18, 16.11], [-3.08, 1.09, 16.11], [-3.08, -0.0, 17.65], [-1.54, 3.26, 17.65], [-1.54, 2.18, 19.19], [-3.07, 1.09, 19.19], [-3.07, -0.0, 20.72], [-1.54, 3.27, 20.73], [-1.54, 2.22, 22.33], [-3.05, 1.1, 22.28], [-3.05, -0.14, 23.67], [-1.53, 3.35, 23.78], [-1.54, 6.3, 7.14], [-3.08, 5.48, 6.9], [-3.08, 4.35, 8.37], [-1.54, 7.64, 8.41], [-1.54, 6.52, 9.98], [-3.08, 5.43, 9.95], [-3.08, 4.35, 11.49], [-1.54, 7.62, 11.5], [-1.54, 6.53, 13.03], [-3.08, 5.44, 13.03], [-3.08, 4.35, 14.57], [-1.54, 7.61, 14.57], [-1.54, 6.53, 16.11], [-3.08, 5.44, 16.11], [-3.08, 4.35, 17.65], [-1.54, 7.61, 17.65], [-1.54, 6.52, 19.18], [-3.08, 5.44, 19.19], [-3.08, 4.35, 20.72], [-1.54, 7.6, 20.72], [-1.55, 6.5, 22.28], [-3.1, 5.45, 22.28], [-3.1, 4.21, 23.67], [-1.53, 7.57, 23.79], [-10.77, -2.4, 7.14], [-0.0, 1.13, 6.9], [-0.0, 0.0, 8.37], [-10.77, -1.06, 8.41], [-10.77, -2.18, 9.98], [-0.0, 1.08, 9.95], [-0.0, 0.0, 11.49], [-10.77, -1.08, 11.5], [-10.77, -2.18, 13.03], [0.0, 1.09, 13.03], [-12.3, -4.35, 14.57], [-10.77, -1.09, 14.57], [-10.77, -2.18, 16.11], [-12.3, -3.26, 16.11], [-12.3, 4.35, 17.65], [-10.77, -1.09, 17.65], [-10.77, -2.18, 19.18], [-0.0, 1.09, 19.18], [-0.01, 8.69, 20.7], [-10.77, -1.09, 20.71], [-10.78, -2.18, 22.28], [-0.01, 1.1, 22.27], [-12.3, 4.07, 23.51], [-10.79, -1.09, 23.79], [-10.77, 1.95, 7.14], [-0.0, 5.48, 6.9], [-0.0, 4.35, 8.37], [-10.77, 3.29, 8.41], [-10.77, 2.17, 9.98], [-0.0, 5.43, 9.95], [-0.0, 4.35, 11.49], [-10.77, 3.27, 11.5], [-10.77, 2.18, 13.03], [0.0, 5.44, 13.03], [-12.3, -0.0, 14.57], [-10.77, 3.26, 14.57], [-10.77, 2.18, 16.11], [-12.3, 1.09, 16.11], [-12.3, -0.0, 17.65], [-10.77, 3.26, 17.65], [-10.77, 2.18, 19.18], [-12.3, 1.09, 19.18], [-0.0, 4.35, 20.71], [-10.76, 3.26, 20.72], [-10.75, 2.18, 22.28], [-12.29, 1.12, 22.25], [-12.3, -0.1, 23.64], [-10.72, 3.29, 23.78], [-1.85, 0.92, 43.5], [-11.7, 3.84, 42.43], [-11.7, -1.97, 41.45], [-11.69, 3.86, 39.45], [-11.69, -1.94, 38.48], [-1.85, 0.95, 37.5], [-11.69, -1.93, 35.48], [-1.85, 0.96, 34.5], [-11.69, 3.85, 33.52], [-1.85, 0.97, 31.5], [-11.69, 3.86, 30.52], [-11.58, -1.94, 29.49], [-11.68, 4.05, 27.39], [-11.69, -1.82, 26.43], [-2.52, 0.97, 25.56], [-6.77, 0.92, 43.5], [-4.31, -0.51, 42.43], [-4.31, 2.38, 41.45], [-4.31, -0.49, 39.45], [-4.31, 2.41, 38.48], [-6.77, 0.95, 37.5], [-4.31, 2.42, 35.48], [-6.77, 0.96, 34.5], [-4.31, -0.5, 33.52], [-6.77, 0.97, 31.5], [-4.31, -0.49, 30.52], [-4.38, 2.4, 29.55], [-4.36, -0.72, 27.66], [-4.37, 2.74, 26.63], [-6.45, 1.0, 25.62], [-4.31, 5.27, 43.5], [-1.85, 3.84, 42.43], [-1.85, 6.73, 41.45], [-1.85, 3.86, 39.45], [-1.85, 6.76, 38.48], [-4.31, 5.3, 37.5], [-1.85, 6.77, 35.48], [-4.31, 5.31, 34.5], [-1.85, 3.85, 33.52], [-4.31, 5.32, 31.5], [-1.85, 3.86, 30.52], [-1.77, 6.75, 29.55], [-1.79, 3.63, 27.66], [-1.78, 7.09, 26.63], [-3.63, 5.33, 25.56], [-11.69, 0.92, 43.5], [-9.24, -0.51, 42.43], [-9.23, 2.38, 41.45], [-9.23, -0.49, 39.45], [-9.23, 2.41, 38.48], [-11.69, 0.95, 37.5], [-9.23, 2.42, 35.48], [-11.69, 0.96, 34.5], [-9.23, -0.5, 33.52], [-11.69, 0.97, 31.5], [-9.23, -0.49, 30.52], [-9.23, 2.43, 29.35], [-9.23, -0.36, 27.26], [-9.23, 2.48, 26.26], [-12.01, 1.0, 25.62], [-9.23, 5.27, 43.5], [-6.78, 3.84, 42.43], [-6.77, -1.97, 41.45], [-6.77, 3.86, 39.45], [-6.77, -1.94, 38.48], [-9.23, 5.3, 37.5], [-6.77, -1.93, 35.48], [-9.23, 5.31, 34.5], [-6.77, 3.85, 33.52], [-9.23, 5.32, 31.5], [-6.77, 3.86, 30.52], [-6.88, -1.94, 29.49], [-6.78, 4.05, 27.39], [-6.77, -1.82, 26.42], [-9.23, 5.36, 25.57]], "relaxed_positions_A": [[-7.69, 1.95, 7.14], [-9.23, 1.13, 6.9], [-9.23, 0.0, 8.37], [-7.69, 3.29, 8.41], [-7.69, 2.17, 9.98], [-9.23, 1.08, 9.95], [-9.23, 0.0, 11.49], [-7.69, 3.27, 11.5], [-7.69, 2.18, 13.03], [-9.23, 1.09, 13.03], [-9.23, 0.0, 14.57], [-7.69, 3.26, 14.57], [-7.69, 2.18, 16.11], [-9.23, 1.09, 16.11], [-9.23, 0.0, 17.65], [-7.69, 3.26, 17.65], [-7.69, 2.18, 19.19], [-9.23, 1.09, 19.19], [-9.23, -0.02, 20.7], [-7.7, 3.26, 20.72], [-7.7, 2.18, 22.3], [-9.23, 1.09, 22.28], [-9.23, -0.28, 23.54], [-7.73, 3.29, 23.79], [-7.69, -2.4, 7.14], [-9.23, -3.22, 6.9], [-9.23, 4.35, 8.37], [-7.69, -1.06, 8.41], [-7.69, -2.18, 9.98], [-9.23, 5.43, 9.95], [-9.23, 4.35, 11.49], [-7.69, -1.08, 11.5], [-7.69, -2.18, 13.03], [-9.23, 5.44, 13.03], [-9.23, 4.35, 14.57], [-7.69, -1.09, 14.57], [-7.69, -2.18, 16.11], [-9.23, 5.44, 16.11], [-9.23, 4.35, 17.65], [-7.69, -1.09, 17.65], [-7.69, -2.17, 19.18], [-9.23, -3.26, 19.18], [-9.23, 4.35, 20.71], [-7.68, -1.1, 20.72], [-7.68, -2.18, 22.29], [-9.23, -3.22, 22.24], [-9.23, 4.28, 23.63], [-7.67, -1.09, 23.79], [-4.62, 1.95, 7.14], [-6.15, 1.13, 6.9], [-6.15, 0.0, 8.37], [-4.62, 3.29, 8.41], [-4.62, 2.17, 9.98], [-6.15, 1.08, 9.95], [-6.15, 0.0, 11.49], [-4.62, 3.27, 11.5], [-4.61, 2.18, 13.03], [-6.15, 1.09, 13.03], [-6.15, 0.0, 14.57], [-4.61, 3.26, 14.57], [-4.61, 2.18, 16.11], [-6.15, 1.09, 16.11], [-6.15, 0.0, 17.65], [-4.61, 3.26, 17.65], [-4.61, 2.18, 19.19], [-6.15, 1.09, 19.18], [-6.15, -0.0, 20.72], [-4.61, 3.25, 20.73], [-4.61, 2.15, 22.29], [-6.17, 1.12, 22.26], [-6.16, -0.09, 23.66], [-4.62, 3.22, 23.8], [-4.62, 6.3, 7.14], [-6.15, 5.48, 6.9], [-6.15, 4.35, 8.37], [-4.62, -1.06, 8.41], [-4.62, 6.52, 9.98], [-6.15, 5.43, 9.95], [-6.15, 4.35, 11.49], [-4.62, -1.08, 11.5], [-4.61, 6.53, 13.03], [-6.15, 5.44, 13.03], [-6.15, 4.35, 14.57], [-4.61, -1.09, 14.57], [-4.61, 6.53, 16.11], [-6.15, 5.44, 16.11], [-6.15, 4.35, 17.65], [-4.61, -1.09, 17.65], [-4.61, 6.53, 19.2], [-6.15, 5.44, 19.19], [-6.14, 4.34, 20.71], [-4.61, -1.09, 20.74], [-4.61, 6.57, 22.34], [-6.14, 5.45, 22.29], [-6.16, 4.09, 23.53], [-4.63, -1.0, 23.81], [-1.54, 1.95, 7.14], [-3.08, 1.13, 6.9], [-3.08, 0.0, 8.37], [-1.54, 3.29, 8.41], [-1.54, 2.17, 9.98], [-3.08, 1.08, 9.95], [-3.08, 0.0, 11.49], [-1.54, 3.27, 11.5], [-1.54, 2.18, 13.03], [-3.08, 1.09, 13.03], [-3.08, 0.0, 14.57], [-1.54, 3.26, 14.57], [-1.54, 2.18, 16.11], [-3.08, 1.09, 16.11], [-3.08, 0.0, 17.65], [-1.54, 3.26, 17.65], [-1.54, 2.18, 19.2], [-3.07, 1.09, 19.19], [-3.07, 0.0, 20.73], [-1.54, 3.26, 20.74], [-1.54, 2.22, 22.34], [-3.06, 1.11, 22.29], [-3.05, -0.13, 23.69], [-1.52, 3.35, 23.81], [-1.54, 6.3, 7.14], [-3.08, 5.48, 6.9], [-3.08, 4.35, 8.37], [-1.54, 7.64, 8.41], [-1.54, 6.52, 9.98], [-3.08, 5.43, 9.95], [-3.08, 4.35, 11.49], [-1.54, 7.62, 11.5], [-1.54, 6.53, 13.03], [-3.08, 5.44, 13.03], [-3.08, 4.35, 14.57], [-1.54, 7.61, 14.57], [-1.54, 6.53, 16.11], [-3.08, 5.44, 16.11], [-3.08, 4.35, 17.65], [-1.54, 7.61, 17.65], [-1.54, 6.53, 19.19], [-3.08, 5.44, 19.19], [-3.08, 4.35, 20.73], [-1.54, 7.6, 20.73], [-1.54, 6.5, 22.29], [-3.1, 5.46, 22.29], [-3.1, 4.22, 23.69], [-1.53, 7.57, 23.79], [-10.77, -2.4, 7.14], [-0.0, 1.13, 6.9], [-0.0, 0.0, 8.37], [-10.77, -1.06, 8.41], [-10.77, -2.18, 9.98], [-0.0, 1.08, 9.95], [-0.0, 0.0, 11.49], [-10.77, -1.08, 11.5], [-10.77, -2.18, 13.03], [0.0, 1.09, 13.03], [-12.3, -4.35, 14.57], [-10.77, -1.09, 14.57], [-10.77, -2.18, 16.11], [-12.3, -3.26, 16.11], [-12.3, 4.35, 17.65], [-10.77, -1.09, 17.65], [-10.77, -2.17, 19.18], [-0.0, 1.09, 19.19], [-0.01, 8.69, 20.71], [-10.77, -1.1, 20.72], [-10.78, -2.18, 22.29], [-0.01, 1.1, 22.29], [-12.3, 4.09, 23.53], [-10.79, -1.09, 23.79], [-10.77, 1.95, 7.14], [-0.0, 5.48, 6.9], [-0.0, 4.35, 8.37], [-10.77, 3.29, 8.41], [-10.77, 2.17, 9.98], [-0.0, 5.43, 9.95], [-0.0, 4.35, 11.49], [-10.77, 3.27, 11.5], [-10.77, 2.18, 13.03], [0.0, 5.44, 13.03], [-12.3, 0.0, 14.57], [-10.77, 3.26, 14.57], [-10.77, 2.18, 16.11], [-12.3, 1.09, 16.11], [-12.3, 0.0, 17.65], [-10.77, 3.26, 17.65], [-10.77, 2.18, 19.19], [-12.31, 1.09, 19.18], [0.0, 4.35, 20.72], [-10.76, 3.26, 20.72], [-10.76, 2.18, 22.3], [-12.29, 1.11, 22.26], [-12.3, -0.09, 23.66], [-10.73, 3.29, 23.79], [-1.85, 0.92, 43.49], [-11.7, 3.83, 42.42], [-11.7, -1.98, 41.44], [-11.69, 3.86, 39.44], [-11.69, -1.94, 38.47], [-1.85, 0.95, 37.48], [-11.69, -1.93, 35.47], [-1.85, 0.96, 34.49], [-11.69, 3.85, 33.51], [-1.85, 0.97, 31.49], [-11.69, 3.86, 30.51], [-11.6, -1.94, 29.5], [-11.69, 4.02, 27.43], [-11.74, -1.85, 26.4], [-2.43, 0.96, 25.61], [-6.77, 0.92, 43.49], [-4.31, -0.52, 42.42], [-4.31, 2.37, 41.44], [-4.31, -0.49, 39.44], [-4.31, 2.41, 38.47], [-6.77, 0.95, 37.48], [-4.31, 2.42, 35.47], [-6.77, 0.96, 34.49], [-4.31, -0.5, 33.51], [-6.77, 0.97, 31.49], [-4.31, -0.49, 30.51], [-4.37, 2.4, 29.56], [-4.35, -0.66, 27.66], [-4.37, 2.68, 26.63], [-6.49, 0.99, 25.66], [-4.31, 5.27, 43.49], [-1.85, 3.83, 42.42], [-1.85, 6.73, 41.44], [-1.85, 3.86, 39.44], [-1.85, 6.76, 38.47], [-4.31, 5.3, 37.48], [-1.85, 6.77, 35.47], [-4.31, 5.31, 34.49], [-1.85, 3.85, 33.51], [-4.31, 5.32, 31.49], [-1.85, 3.86, 30.51], [-1.79, 6.75, 29.56], [-1.8, 3.69, 27.66], [-1.78, 7.03, 26.63], [-3.72, 5.31, 25.61], [-11.69, 0.92, 43.49], [-9.24, -0.52, 42.42], [-9.23, 2.37, 41.44], [-9.23, -0.49, 39.44], [-9.23, 2.41, 38.47], [-11.69, 0.95, 37.48], [-9.23, 2.42, 35.47], [-11.69, 0.96, 34.49], [-9.23, -0.5, 33.51], [-11.69, 0.97, 31.49], [-9.23, -0.49, 30.51], [-9.23, 2.42, 29.38], [-9.23, -0.4, 27.31], [-9.23, 2.45, 26.28], [-11.97, 0.99, 25.66], [-9.23, 5.27, 43.49], [-6.78, 3.83, 42.42], [-6.77, -1.98, 41.44], [-6.77, 3.86, 39.44], [-6.77, -1.94, 38.47], [-9.23, 5.3, 37.48], [-6.77, -1.93, 35.47], [-9.23, 5.31, 34.49], [-6.77, 3.85, 33.51], [-9.23, 5.32, 31.49], [-6.77, 3.86, 30.51], [-6.85, -1.94, 29.5], [-6.77, 4.02, 27.43], [-6.72, -1.85, 26.4], [-9.23, 5.34, 25.61]], "largest_force_eV_per_A": 0.038}, "notes_on_the_results": {"warnings": ["Alone, the slab of SiC has states deep in its gap, as a face that isn't fully reconstructed does. Its bare levels, the dipole and the work may therefore be far from a real surface's, and so may the line-up where the crystals hardly bond."]}, "run_times": ["structure search with the learned potential PET-MAD and D3 (267 atoms): 844 s on 16 vCPUs (AMD EPYC).", "r²SCAN+rVV10 potentials and edges of a bulk crystal in our DFT code, 2 runs (2 to 3 atoms): 4 to 6 s each on 16 vCPUs (AMD EPYC, Intel Xeon).", "HSE06 band edges of a bulk crystal in our DFT code, 2 runs (2 to 3 atoms): 5 to 8 s each on 16 vCPUs (AMD EPYC, Intel Xeon).", "r²SCAN+rVV10 relaxation of a slab in our DFT code, 3 runs (75 to 267 atoms): 15 to 343 s each on 16 vCPUs (AMD EPYC).", "r²SCAN+rVV10 single point of a slab in our DFT code, 3 runs (75 to 267 atoms): 31 to 285 s each on 16 vCPUs (AMD EPYC)."]}